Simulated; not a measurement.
{"series": "Adsorption of CF4 on layered materials", "what_changes": "the material", "about": "These values are gathered from the members' own records, and the series may have further members that aren't given here. A pair of members is compared in the methods that have both. The methods disagree on it if two put it in opposite orders, each by more than any stated margin, and it's otherwise too close to tell if one is within that margin. Signs are counted likewise. A percentage is null where the mean size is within the margin. Agreement between methods doesn't show that they're right.", "quantities": [{"quantity": "adsorption energy, in eV", "methods_and_checks": ["Plane-wave PAW DFT, with one adsorbate in a periodic slab's cell. A learned potential proposed the poses, r²SCAN+rVV10 relaxed the best, and the other functionals took its lowest structure, which they relaxed again on metals and left as it was elsewhere, so another form may be lower in them. Each value is for the lowest structure found in which the adsorbate stays whole, counted from the clean slab and the free adsorbate, and is negative for binding. A member that reacted in every start, or in effect in its lowest structure, is missing. Reactions weren't searched for and no barrier was calculated, so a member with no remark on a lower product may be only metastable too. Members can also differ in their cell, as each one's coverage shows, and unlike surfaces in their slab's thickness and in how fully they're ended."], "members": [{"member": "a free sheet of graphene", "note": "0.8 per nm²; no bond to the surface; its class is unchecked against measurements", "r²SCAN+rVV10": -0.22, "rev-vdW-DF2": -0.17, "RPBE-D3": -0.12}, {"member": "a free monolayer of h-BN", "note": "0.7 per nm²; no bond to the surface; its class is unchecked against measurements", "r²SCAN+rVV10": -0.21, "rev-vdW-DF2": -0.16, "RPBE-D3": -0.11, "HSE06-D3": -0.13, "ωB97M-V": -0.21}, {"member": "a free monolayer of WS₂", "note": "0.7 per nm²; no bond to the surface; its class is unchecked against measurements", "r²SCAN+rVV10": -0.19, "rev-vdW-DF2": -0.15, "RPBE-D3": -0.13, "HSE06-D3": -0.18, "ωB97M-V": -0.2}, {"member": "a free monolayer of WSe₂", "note": "0.7 per nm²; no bond to the surface; its class is unchecked against measurements", "r²SCAN+rVV10": -0.18, "rev-vdW-DF2": -0.14, "RPBE-D3": -0.13, "HSE06-D3": -0.18, "ωB97M-V": -0.19}], "agreement": {"margin": 0.05, "all methods": {"on_each_member's_sign": {"agree": 4, "disagree": 0}, "on_each_pair's_order": {"agree": 0, "disagree": 0, "too_close_to_tell": 6}}, "rev-vdW-DF2 against r²SCAN+rVV10": {"on_each_member's_sign": {"agree": 4, "disagree": 0}, "on_each_pair's_order": {"agree": 0, "disagree": 0, "too_close_to_tell": 6}, "mean_difference": 0.045, "mean_absolute_difference_as_percent_of_the_mean_size": 22.5, "mean_absolute_difference_in_changes_between_members_as_percent_of_their_mean_size": null}, "RPBE-D3 against r²SCAN+rVV10": {"on_each_member's_sign": {"agree": 4, "disagree": 0}, "on_each_pair's_order": {"agree": 0, "disagree": 0, "too_close_to_tell": 6}, "mean_difference": 0.0775, "mean_absolute_difference_as_percent_of_the_mean_size": 38.8, "mean_absolute_difference_in_changes_between_members_as_percent_of_their_mean_size": null}, "HSE06-D3 against r²SCAN+rVV10": {"on_each_member's_sign": {"agree": 3, "disagree": 0}, "on_each_pair's_order": {"agree": 0, "disagree": 0, "too_close_to_tell": 3}, "mean_difference": 0.03, "mean_absolute_difference_as_percent_of_the_mean_size": 15.5, "mean_absolute_difference_in_changes_between_members_as_percent_of_their_mean_size": null}, "ωB97M-V against r²SCAN+rVV10": {"on_each_member's_sign": {"agree": 3, "disagree": 0}, "on_each_pair's_order": {"agree": 0, "disagree": 0, "too_close_to_tell": 3}, "mean_difference": -0.00667, "mean_absolute_difference_as_percent_of_the_mean_size": 3.4, "mean_absolute_difference_in_changes_between_members_as_percent_of_their_mean_size": null}}}]}